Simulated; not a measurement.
{"property": "how strain changes a point defect's energies", "host": "rutile SnO2", "formula": "SnO2", "defect": "In on a site of Sn", "symbol": "In_Sn", "method": "Plane-wave PAW DFT, in a supercell of 120 sites with one k-point away from Γ, Gaussian smearing of 0.01 eV and no symmetry, at 0 K and without vibrations, dispersion or spin–orbit coupling. Each charge starts from its own lowest site, structure and spin, which a search of many sites, rebonded shapes and random moves had found in r²SCAN and HSE06, without strain and with an older build. HSE06 relaxed the atoms to 0.005 eV/Å without strain, and to 0.01 at each strain of the series. DD-r²SCAN, r²SCAN and HSEsol each moved the atoms again, without strain. Each method has its own lattice and elastic constants, and its cutoff's middle is 510 eV in HSE06, 570 eV in DD-r²SCAN, 570 eV in r²SCAN and 570 eV in HSEsol. DD-r²SCAN is a dielectric-dependent global hybrid on r²SCAN, whose 24.3% of exact exchange is the inverse of r²SCAN's optical permittivity. G₀W₀ gives only the slope of the host's gap, on r²SCAN's orbitals and lattice and among 4×4×4 k-points, and warned that its gap or screening isn't converged. Each relaxed cell was searched for lower electronic states, with an open shell's net spin held. A strained one starts from the unstrained structure and magnetic order, so another form may come lower under strain. Dipoles come from the stress less the perfect supercell's, averaged over the defect's own symmetry. Charged formation energies have Kumagai and Oba's correction, with r²SCAN's static permittivity and its slope in the strain. Their dipoles take the band edge's own slope, in place of the program's estimated offset.", "known_error": "Against measurements, and as a share of their mean size, HSE06 missed the volumes of 12 dopants in Si, Ge, GaAs and diamond by 20% on average, the pressure shifts of 16 levels in Si, Ge, GaAs and InP by 19%, and the traceless dipoles of 6 defects in Si and diamond by 26%, with every clear sign right. Most of those levels' shifts are largely the band's own. No other host was checked, and so no oxide or nitride.", "definitions": "Strain and stress are positive in tension. The conventional cell's a lies along x and its b in the plane of x and y, and tensors are listed as xx, yy, zz, yz, xz and xy. The elastic dipole is minus the formation energy's slope in the strain, with the atoms' chemical potentials fixed. The relaxation volume is that energy's slope in the pressure, where 1 Å³ is 6.24 meV/GPa. It's the crystal's change of volume at a fixed number of sites. An atom's listed neighbours are only its nearest, and may leave out bonds that are over about a tenth longer. A charged defect's values depend on where its electrons go, and have the Fermi level tied to the valence band's top unless they name the conduction band. Where a strain splits either edge, dipoles and slopes take its mean, while the series takes the highest valence state and the lowest conduction one. Under biaxial strain the crystal is a film on the named plane with a free face, and under uniaxial stress a bar along the named direction with free sides, both by linear elasticity. The values hold only for the printed form and its copies under the host's symmetry. Any form on an unlike site or along an unlike bond wasn't strained, though it can lie close in energy and have slopes of the other sign.", "notes": ["All the methods share a supercell and k-point that needn't have the host's symmetry. Where an unpaired electron has nearly equal orbitals to choose from, that can pick one or turn the dipole.", "r²SCAN has no value for the charge +1, since its spin was shared out differently.", "r²SCAN has no value for the charge 0, since its spin was shared out differently."], "host_crystal": {"space_group": "P4_2/mnm", "a_b_c_Å": {"HSE06": [4.755, 4.755, 3.188], "DD-r²SCAN": [4.721, 4.721, 3.172], "r²SCAN": [4.76, 4.76, 3.201], "HSEsol": [4.718, 4.718, 3.172]}, "volume_per_atom_Å3": {"HSE06": 12.01, "DD-r²SCAN": 11.78, "r²SCAN": 12.08, "HSEsol": 11.77}, "bulk_modulus_GPa": {"HSE06": 206, "DD-r²SCAN": 227, "r²SCAN": 203, "HSEsol": 220}, "elastic_constants_in_HSE06_GPa": {"C11": 259, "C12": 173, "C13": 155, "C33": 454, "C44": 101, "C66": 206}, "band_gap_eV": {"HSE06": 2.94, "DD-r²SCAN": 4.32, "r²SCAN": 1.78, "HSEsol": 3.08}, "gap_under_pressure_meV_per_GPa": {"HSE06": 55.0, "DD-r²SCAN": 53.7, "r²SCAN": 53.5, "HSEsol": 53.4, "G₀W₀": 69.0}, "dipole_to_add_per_unit_charge_for_the_conduction_band_in_HSE06_eV": [10.5, 10.5, 15.2, 0.0, 0.0, 0.0]}, "states": [{"charge": 1, "net_spin_μB": 2, "structure_in_HSE06": {"point_group_within_0.04_Å": "mm2", "in_words": "One In has 4 O at 2.06 to 2.10 Å and 2 O at 2.29 Å, and lies 0.27 Å from a site of Sn, which in the perfect crystal has 6 neighbours at a mean 2.06 Å. The largest moments, in μB, are 0.85 on O and 0.85 on O.", "nearest_atoms_Å": ["In 0.00 0.00 0.00", "O -0.80 0.79 1.72", "O -0.80 0.79 -1.72", "O -1.24 -1.70 0.00", "O 1.68 1.26 0.00", "O 1.13 -1.13 -1.65", "O 1.13 -1.13 1.65"]}, "Bader_charges_and_volumes_in_HSE06": "In +2.04 e and 11.3 Å³; the perfect host's O -1.32 e and 13.1 Å³; the perfect host's Sn +2.64 e and 9.8 Å³", "elastic_dipole_eV": {"HSE06": [8.4, 8.4, 10.4, 0.0, 0.0, -8.7], "DD-r²SCAN": [9.1, 9.1, 11.1, 0.0, 0.0, -9.6], "HSEsol": [8.2, 8.2, 10.2, 0.0, 0.0, -8.3]}, "relaxation_volume_Å3": {"HSE06": 6.8, "DD-r²SCAN": 6.7, "HSEsol": 6.2}, "relaxation_volume_with_the_Fermi_level_at_the_conduction_band_Å3": {"HSE06": 15.6, "DD-r²SCAN": 15.3, "HSEsol": 14.8}, "slopes_of_the_formation_energy": {"meV_per_%_of_biaxial_strain": {"(0 0 1)": {"HSE06": -97, "DD-r²SCAN": -105, "HSEsol": -92}}, "meV_per_%_of_strain_under_uniaxial_stress": {"[1 0 0]": {"HSE06": -20, "DD-r²SCAN": -21, "HSEsol": -18}}}}, {"charge": 0, "net_spin_μB": 1, "structure_in_HSE06": {"point_group_within_0.04_Å": "m", "in_words": "One In has 6 O at 2.08 to 2.28 Å, and lies on a site of Sn, which in the perfect crystal has 6 neighbours at a mean 2.06 Å. The largest moments, in μB, are 0.84 on O.", "nearest_atoms_Å": ["In 0.00 0.00 0.00", "O -0.89 0.89 1.66", "O -1.38 -1.59 -0.08", "O 1.58 1.39 -0.08", "O -0.86 0.86 -1.73", "O 1.01 -1.01 1.59", "O 1.04 -1.04 -1.74"]}, "Bader_charges_and_volumes_in_HSE06": "In +2.05 e and 11.2 Å³", "elastic_dipole_eV": {"HSE06": [7.1, 7.1, 8.3, -0.3, 0.3, -2.9], "DD-r²SCAN": [7.7, 7.7, 8.9, -0.3, 0.3, -3.5], "HSEsol": [7.0, 7.0, 8.1, -0.3, 0.3, -2.8]}, "relaxation_volume_Å3": {"HSE06": 5.7, "DD-r²SCAN": 5.6, "HSEsol": 5.3}, "slopes_of_the_formation_energy": {"meV_per_%_of_biaxial_strain": {"(0 0 1)": {"HSE06": -85, "DD-r²SCAN": -92, "HSEsol": -83}}, "meV_per_%_of_strain_under_uniaxial_stress": {"[1 0 0]": {"HSE06": -18, "DD-r²SCAN": -18, "HSEsol": -16}}}}, {"charge": -1, "net_spin_μB": 0, "structure_in_HSE06": {"point_group_within_0.1_Å": "mmm", "in_words": "One In has 6 O at 2.12 to 2.14 Å, and lies on a site of Sn, which in the perfect crystal has 6 neighbours at a mean 2.06 Å.", "nearest_atoms_Å": ["In 0.00 0.00 0.00", "O -1.50 -1.50 0.00", "O 1.50 1.50 0.00", "O -0.94 0.95 1.67", "O 0.94 -0.95 -1.67", "O 0.94 -0.95 1.67", "O -0.94 0.95 -1.67"]}, "Bader_charges_and_volumes_in_HSE06": "In +2.05 e and 11.1 Å³", "elastic_dipole_eV": {"HSE06": [6.1, 6.1, 7.1, 0.0, 0.0, 2.1], "DD-r²SCAN": [6.6, 6.6, 7.5, 0.0, 0.0, 2.0], "r²SCAN": [5.9, 5.9, 6.7, 0.0, 0.0, 2.0], "HSEsol": [6.2, 6.2, 7.0, 0.0, 0.0, 2.0]}, "relaxation_volume_Å3": {"HSE06": 4.9, "DD-r²SCAN": 4.8, "r²SCAN": 4.8, "HSEsol": 4.6}, "relaxation_volume_with_the_Fermi_level_at_the_conduction_band_Å3": {"HSE06": -3.9, "DD-r²SCAN": -3.8, "r²SCAN": -3.8, "HSEsol": -3.9}, "slopes_of_the_formation_energy": {"meV_per_%_of_biaxial_strain": {"(0 0 1)": {"HSE06": -73, "DD-r²SCAN": -80, "r²SCAN": -72, "HSEsol": -74}}, "meV_per_%_of_strain_under_uniaxial_stress": {"[1 0 0]": {"HSE06": -15, "DD-r²SCAN": -16, "r²SCAN": -14, "HSEsol": -15}}}}], "levels": [{"transition": "(+1/0)", "above_the_valence_band_eV": {"HSE06": 0.28, "DD-r²SCAN": 0.91, "HSEsol": 0.19}, "growth_of_its_distance_from_the_valence_band_meV_per_GPa": {"HSE06": -7, "DD-r²SCAN": -7, "HSEsol": -6}, "growth_of_its_distance_from_the_conduction_band_meV_per_GPa": {"HSE06": 62, "DD-r²SCAN": 61, "HSEsol": 59}}, {"transition": "(0/-1)", "above_the_valence_band_eV": {"HSE06": 0.53, "DD-r²SCAN": 1.16, "HSEsol": 0.45}, "growth_of_its_distance_from_the_valence_band_meV_per_GPa": {"HSE06": -5, "DD-r²SCAN": -5, "HSEsol": -4}, "growth_of_its_distance_from_the_conduction_band_meV_per_GPa": {"HSE06": 60, "DD-r²SCAN": 59, "HSEsol": 57}}], "agreement_of_the_methods": "Each of the defect's volumes and slopes has 3 to 4 methods. Of the 15 that aren't close to zero, they agree on every sign, and their range is a median 9% of the largest size. They agree on the order of the charges' volumes.", "series_in_HSE06": {"hydrostatic_pressure": {"volume_change_%": [-1.5, 0.0, 1.5], "pressure_GPa": [3.22, 0.0, -2.96], "band_gap_eV": [3.117, 2.944, 2.778], "charge_+1": {"change_in_formation_energy_meV": [130, 0, -131], "the_same_at_the_conduction_band_meV": [303, 0, -297], "mean_distance_from_In_to_its_6_nearest_O_Å": [2.139, 2.15, 2.162]}, "charge_0": {"change_in_formation_energy_meV": [110, 0, -109], "mean_distance_from_In_to_its_6_nearest_O_Å": [2.129, 2.14, 2.152]}, "charge_-1": {"change_in_formation_energy_meV": [96, 0, -94], "mean_distance_from_In_to_its_6_nearest_O_Å": [2.123, 2.135, 2.146]}, "(+1/0)_above_the_valence_band_eV": [0.261, 0.281, 0.303], "(0/-1)_above_the_valence_band_eV": [0.515, 0.529, 0.544]}, "biaxial_strain_on_(0 0 1)": {"strain_%": [-2.0, -1.0, 0.0, 1.0, 2.0], "stress_GPa": [-6.99, -3.38, 0.0, 3.14, 6.02], "volume_change_per_unit_strain": 1.32, "band_gap_eV": [3.184, 3.058, 2.944, 2.844, 2.76], "rise_of_the_valence_top_beyond_its_mean_slope_meV": [-8, -2, 0, -2, -9], "charge_+1": {"change_in_formation_energy_meV": [189, 96, 0, -98, -198], "the_same_at_the_conduction_band_meV": [429, 210, 0, -199, -382], "mean_distance_from_In_to_its_6_nearest_O_Å": [2.137, 2.144, 2.15, 2.157, 2.163]}, "charge_0": {"change_in_formation_energy_meV": [171, 85, 0, -84, -165], "mean_distance_from_In_to_its_6_nearest_O_Å": [2.125, 2.133, 2.14, 2.148, 2.155]}, "charge_-1": {"change_in_formation_energy_meV": [158, 76, 0, -72, -138], "mean_distance_from_In_to_its_6_nearest_O_Å": [2.119, 2.127, 2.135, 2.143, 2.151]}, "(+1/0)_above_the_valence_band_eV": [0.263, 0.27, 0.281, 0.296, 0.314], "(0/-1)_above_the_valence_band_eV": [0.516, 0.521, 0.529, 0.541, 0.557]}, "uniaxial_stress_along_[1 0 0]": {"strain_%": [-1.0, 0.0, 1.0], "stress_GPa": [-1.34, 0.0, 1.36], "volume_change_per_unit_strain": 0.27, "band_gap_eV": [2.968, 2.944, 2.923], "charge_+1": {"change_in_formation_energy_meV": [14, 0, -24], "the_same_at_the_conduction_band_meV": [38, 0, -45], "mean_distance_from_In_to_its_6_nearest_O_Å": [2.149, 2.15, 2.152]}, "charge_0": {"change_in_formation_energy_meV": [15, 0, -19], "mean_distance_from_In_to_its_6_nearest_O_Å": [2.139, 2.14, 2.142]}, "charge_-1": {"change_in_formation_energy_meV": [17, 0, -14], "mean_distance_from_In_to_its_6_nearest_O_Å": [2.133, 2.135, 2.136]}, "(+1/0)_above_the_valence_band_eV": [0.282, 0.281, 0.286], "(0/-1)_above_the_valence_band_eV": [0.531, 0.529, 0.534]}}, "run_times": ["HSE06 relaxation and search for lower states of the perfect supercell, in the DFT code (120 atoms): 27 s on one H200.", "HSE06 relaxation and search for lower states, in the DFT code, 3 runs (120 atoms): 32 to 36 s each on one H100.", "HSE06 relaxations and searches for lower states under strain of the perfect supercell, in the DFT code, 2 runs (120 atoms): 42 to 43 s each on one H200.", "HSE06 relaxations and searches for lower states under strain of the perfect supercell, in the DFT code (120 atoms): 67 s on one H100.", "HSE06 relaxations and searches for lower states under strain, in the DFT code, 3 runs (120 atoms): 137 to 201 s each on one H100.", "DD-r²SCAN relaxation and search for lower states of the perfect supercell, in the DFT code (120 atoms): 31 s on one H200.", "DD-r²SCAN relaxation and search for lower states, in the DFT code, 3 runs (120 atoms): 36 to 56 s each on one H100.", "r²SCAN relaxation and search for lower states of the perfect supercell, in the DFT code (120 atoms): 69 s on 8 vCPUs (AMD EPYC).", "r²SCAN relaxation and search for lower states, in the DFT code, 3 runs (120 atoms): 173 to 1,958 s each on 8 vCPUs (AMD EPYC, Intel Xeon).", "HSEsol relaxation and search for lower states of the perfect supercell, in the DFT code (120 atoms): 30 s on one H200.", "HSEsol relaxation and search for lower states, in the DFT code, 3 runs (120 atoms): 37 to 46 s each on one H100."]}